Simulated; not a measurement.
{"film": "amorphous In–Ga–Zn oxide (In:Ga:Zn = 2:1:1)", "defect": "one F in place of an O", "series": "F atoms in place of O in amorphous In–Ga–Zn oxide (In:Ga:Zn = 2:1:1), from site to site", "method": "Plane-wave PAW DFT in our DFT code, at the one k-point (¼, ¼, ¼) and at the film's own fixed lattice. r²SCAN found the structures, with the middle of a smooth cutoff at 330 eV in the searches and then at 540 eV. HSE06, DD-PBE0 and HISS are single points at those structures, at 510 eV. DD-PBE0 has 1/ε∞ = 0.267 of exact exchange, by the film's calculated ε∞, and HISS is a double range-separated hybrid. An even number of electrons was relaxed without spin, and then tested for a lower magnetic state in r²SCAN, but not in the hybrids. \"HSE06, relaxed\" is no single point, but has each structure converged again in HSE06. At each charge DFT relaxed starting structures about the site. Where a first round of those gave a form of the wanted sort, with an even number of electrons, a learned potential proposed more. The lowest form of that sort was taken, which needn't be the lowest in the cell. Where hops were searched, it then settled, step by step, into any lower minimum that it reaches with its charge kept, either over less than 0.2 eV or, if that minimum is no hop away, by a way no higher than its lowest hop. The film wasn't annealed about it. At +1 it's the ion F⁻ at the chosen O's site, or within 2.5 Å of it. At −1, r²SCAN searched for a form that traps two further electrons on metals, of which one lies within 4.2 Å of that site or of the ion. Where there is none, or the level (+1/−1) lies over the conduction edge, it's a shallow donor as far as this search shows, and any such trap is at most metastable. Its starts had the ion at or beside its site, so that form and level are for an ion that has had no time to diffuse away. Parting into a neutral vacancy and a distant ion is often lower, and is estimated apart, where both were calculated. That adds the vacancy's formation energy to that of the added ion that is its cell's lowest in r²SCAN, with no interaction or barrier. Charge 0 wasn't searched, since all three traps of one electron that we tested gave it to the band in a larger cell. A hop moves the defect by over 1.5 Å, or changes which anions are bonded to each other. It keeps its charge all the way, and in r²SCAN has a barrier back of at least 0.15 eV. Ways on which the charge leaves for a band weren't aimed at, and don't count. A move of under 2.5 Å counts only if the ion both loses a metal and gains one. Changing places with an O was hardly searched. A hop may only cross the void that it's in, and leaving that can take several times as much, so the lowest doesn't show how mobile it is. Its hops were aimed at places between the film's atoms. Most leave its own site vacant, though an O may move in. Those by way of a second vacancy, which may be far lower, weren't searched. A hop's barrier is r²SCAN's highest saddle over the start, with no zero-point energy or correction for images. Where it has several, those within 0.1 eV of that one were tested too, and some lower ones, as where its prefactor is large. Its rate adds the waiting time over any of them that lengthens the wait by a quarter or more in some method. An untested one may still be the slowest. A rate is along that one way, and counts no time in any minimum but the start. A hop's end may fall further. A single hop may be undone, so these aren't the activation energies of diffusion. Climbing-image nudged elastic bands (NEBs) ran towards the likeliest neighbouring minima. A saddle was sought at each hump, and any that converged was relaxed down both sides, until saddles, or NEBs with no hump, joined the two ends, or a few rounds had run. The lowest hops found are given, with each sort of end in turn. Rates are from harmonic transition-state theory with quantum modes and no thermal expansion, times Skodje and Truhlar's tunnelling factor for a parabolic barrier. A prefactor is one saddle's rate divided by exp(−barrier/kT), so it includes the zero-point energy, which the barrier leaves out. Every method's rate has r²SCAN's prefactor, in which any other mode within 15 cm⁻¹ of zero counts as 15. The modes are the whole cell's, at the lower cutoff. Structures and charges are r²SCAN's. A way that was still unjoined after a few rounds of NEBs was dropped, unless those put it under every joined hop, in which case more were run. In, Ga and Zn count as bonded to O, F or N within 2.65, 2.35 and 2.5 Å, and to Cl within 0.35 more. Two anions are bonded within 2.1 Å, or 2.3 with Cl. A metal's count of O leaves out an added O₂. Its bond to O is broken or made if it passes that length by 0.15 Å on both sides.", "film's_making": "The film is modelled by 8 cubic, periodic and stoichiometric cells of 171 atoms, with no surface and no hydrogen of their own. A learned potential cooled each from a melt, at 10 K/ps from 1,900 to 700 K, at no pressure. r²SCAN relaxed the cells to zero pressure, though a cube keeps a shear stress of about 1 GPa, and aged them: it put a vacancy (neutral, and +2) or a proton at each O, or a hydride beside each metal atom, relaxed, undid that and relaxed again, and kept any form that was over 0.04 eV lower with no O–O or metal–metal bond. A wider search can still find lower ones. A sputtered or ALD film isn't made so, and its structure may differ.", "known_errors": "At 14 sites of seven such defects in two compositions, r²SCAN's search was repeated with about twice the starts and paths. Two, of F and Cl in an O's place, found lower starts and hadn't ended. Of the others' 14 lowest barriers, eight stayed within 0.05 eV, and six fell, by 3 to 23%, so a lower hop is often missed. Converged again in cells four times as large, in r²SCAN at the lower cutoff, 13 barriers moved by 0.06 eV (root mean square; 4% of their mean), and one of them by about 20%. Another, which moves 26 atoms, didn't converge there. At the same structures, 94 r²SCAN barriers, none of them O₂'s, differed in VASP by 0.05 eV (root mean square; 4% of their mean), and the oxide ion's by 9%. Against the RPA at the same structures, 131 barriers of F, Cl, N₂ and the oxide ion differed by 8% in r²SCAN, 4% in HSE06, 5% in DD-PBE0 and 14% in HISS (root mean squares, over their mean of 1.3 eV). These defects' prefactors weren't tested, and nor was the harmonic approximation.", "lab_check": "We know of no measured barrier or rate that is surely this defect's, so these values are unchecked.", "cell": {"atoms": "In36 Ga18 Zn18 O99", "side_Å": 13.0, "film's_density_g/cm³": 6.1}, "site": "cell 6, site 99 (In2Ga), an O that was chosen at random, apart from its cell's others", "charges": [{"charge": "+1", "start": {"it_is": "a fluoride ion", "its_anions": [{"atom": "F", "its_metals_(and_how_many_O_each_has)": "Ga at 2.02 Å (3 O), In at 2.16 Å (4 O), In at 2.34 Å (5 O)", "Bader_charge_e": -0.79}]}, "search": "18 relaxations at neighbouring places, 11 NEBs and 8 saddles, some of which may be the same", "hops": [{"hop": "F moves to another place", "its_move_Å": 2.77, "its_metals": {"kept": "In", "lost": "InGa", "gained": "InZn"}, "from_its_site_at_the_start_and_the_end_Å": [0.1, 2.7], "an_O_ends_within_1_Å_of_where_it_was": true, "saddles_on_the_way": 2, "film's_change": {"furthest_move": "O by 3.02 Å", "move_over_0.5_Å": "4 O, 1 F, 1 Ga and 1 In", "bonds_broken": "3 In–O and 2 Zn–O", "bonds_made": "2 In–O and 3 Ga–O"}, "saddle": {"its_unstable_mode_moves_most": "O", "its_anions": [{"atom": "F", "its_metals_(and_how_many_O_each_has)": "In at 2.08 Å (5 O), In at 2.11 Å (4 O)", "Bader_charge_e": -0.76}], "moving_O's_metals": "Ga at 1.77 Å (3 O), Zn at 2.06 Å (4 O)", "atoms_within_3.5_Å_of_the_moving_O_xyz": "O 0.00 0.00 0.00; Ga -1.17 -0.11 -1.33; Zn 0.73 1.81 -0.68; F 0.44 -2.32 -0.93; O -0.72 1.46 -2.14; In 2.13 -1.09 -1.25; O 0.76 2.44 1.13; In 0.91 0.90 2.61; O 2.34 1.12 -1.52; O -0.10 -0.91 2.93; O -2.20 -1.32 -2.13", "imaginary_wavenumber_cm⁻¹": 130}, "end": {"it_is": "a fluoride ion", "its_anions": [{"atom": "F", "its_metals_(and_how_many_O_each_has)": "Zn at 2.09 Å (3 O), In at 2.16 Å (5 O), In at 2.39 Å (5 O)", "Bader_charge_e": -0.8}]}, "end_over_the_start_eV": {"r²SCAN": 1.07, "HSE06": 0.96, "DD-PBE0": 0.93, "HISS": 0.76, "HSE06, relaxed": 0.97}, "barrier_eV": {"r²SCAN": 2.73, "HSE06": 2.82, "DD-PBE0": 2.84, "HISS": 3.01, "HSE06, relaxed": 2.81}, "barrier's_range_across_methods": {"eV": 0.28, "percent_of_their_mean": 10}, "zero-point_change_eV": -0.02, "rates": {"100 °C": {"prefactor_THz": 240.0, "log10_of_the_rate_per_second": {"r²SCAN": -22.4, "HSE06": -23.7, "DD-PBE0": -24.0, "HISS": -26.2, "HSE06, relaxed": -23.6}, "range_in_decades": 3.8}, "250 °C": {"prefactor_THz": 250.0, "log10_of_the_rate_per_second": {"r²SCAN": -11.9, "HSE06": -12.8, "DD-PBE0": -13.0, "HISS": -14.6, "HSE06, relaxed": -12.7}, "range_in_decades": 2.7}, "400 °C": {"prefactor_THz": 250.0, "log10_of_the_rate_per_second": {"r²SCAN": -6.0, "HSE06": -6.7, "DD-PBE0": -6.9, "HISS": -8.1, "HSE06, relaxed": -6.7}, "range_in_decades": 2.1}}}], "barriers_of_the_other_hops_that_were_found,_in_r²SCAN_at_the_lower_cutoff_eV": [2.94, 3.21], "notes": ["r²SCAN's search also met a minimum 0.34 eV under the start, with the defect 2.8 Å away and 2 of the atoms moved by over 0.5 Å."]}], "note_on_the_runs": "A run of rough relaxations has up to four, with the time of all and the steps of the longest.", "run_times": ["rough r²SCAN relaxations of a search, in our DFT code, 5 runs (171 atoms): 790 to 1,990 s each on 4 vCPUs (AMD EPYC, Intel Xeon).", "rough r²SCAN bands, with their saddles and descents, in our DFT code, 11 runs (171 atoms): 290 to 4,464 s each on 4 vCPUs (AMD EPYC, Intel Xeon).", "r²SCAN saddle search and single point, in our DFT code (171 atoms): 248 s on 8 vCPUs (AMD EPYC).", "single points in HSE06, DD-PBE0, HISS, with the search for lower states, in our DFT code (171 atoms): 768 s on 16 vCPUs (AMD EPYC).", "HSE06 saddle search and single point, in our DFT code (171 atoms): 35 s on one H100.", "r²SCAN relaxation and single point, in our DFT code (171 atoms): 155 s on 8 vCPUs (AMD EPYC).", "single points in HSE06, DD-PBE0, HISS, with the search for lower states, in our DFT code (171 atoms): 42 s on one H100.", "HSE06 relaxation and single point, in our DFT code (171 atoms): 25 s on one H100.", "the whole cell's rough r²SCAN force constants, by finite differences, in our DFT code, 2 runs (171 atoms): 229 to 240 s each on one H100."]}